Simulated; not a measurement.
{"series": "Reactions of Ti(N(CH3)2)2Cl2 in the gas: exchange at Ti–N(CH3)2", "what_changes": "the other molecule", "about": "These values are gathered from the members' own records, and the series may have further members that aren't given here. A pair of members is compared in the methods that have both. The methods disagree on it if two put it in opposite orders, each by more than any stated margin, and it's otherwise too close to tell if one is within that margin. Signs are counted likewise. A percentage is null where the mean size is within the margin. Agreement between methods doesn't show that they're right.", "quantities": [{"quantity": "the reaction's enthalpy at 298 K, in kJ/mol", "methods_and_checks": ["Single points in def2-TZVPD in PySCF, on ωB97X-D3(BJ) structures (or in a few cases ωB97X-V's) that the learned potential OrbMol-v2 proposed, with harmonic thermal terms. Each is one reaction of free molecules in the gas, which was listed by rule, and the pair may react faster in another way. Against measurements on small molecules, ωB97M-V missed three of our five marks. Its reaction enthalpies are off by 7 kJ/mol on average (8%) in 27 cases with no transition metal, which passed, and by 20 (24%) in 14 with one, which missed. Its 16 rates of abstraction are off threefold on average, which passed. Its 12 other rates are off twentyfold, and their changes between like cases by 106%, which missed. The worst are its only two of transition metals: Ti(NMe2)4 with NH3 is ten million times too slow, for no known reason, and Fe(CO)4 with H2, which changes spin, 20,000 times too fast. Its 20 activation energies are off by 7 kJ/mol (42%), which missed. In that order CCSD(T), which lacks that Ti case, is off by 6%, 16%, elevenfold, eightfold and 21%. Four more cases have no calculated rate. Nearly all the rates are of silanes and germanes, and none is of Mo, W, Ru, Rh or Ir, nor of an exchange between centres, a silylation, an addition to an oxo or a transfer of O."], "members": [{"member": "Ti(N(CH3)2)2Cl2 + Al(CH3)3 → Ti(N(CH3)2)(CH3)Cl2 + Al(N(CH3)2)(CH3)2", "note": "Its own record has doubts.", "ωB97M-V": 22.6, "PW6B95-D3(BJ)": 27.5, "PBE0-D3(BJ)": 29.9, "r²SCAN-D4": 31.2}, {"member": "Ti(N(CH3)2)2Cl2 + AlCl3 → Ti(N(CH3)2)Cl3 + Al(N(CH3)2)Cl2", "note": "Its own record has doubts.", "ωB97M-V": 2.8, "PW6B95-D3(BJ)": 0.4, "PBE0-D3(BJ)": 2.2, "r²SCAN-D4": 1.1}, {"member": "Ti(N(CH3)2)2Cl2 + AlH3 → TiH(N(CH3)2)Cl2 + AlH2(N(CH3)2)", "note": "Its own record has doubts.", "ωB97M-V": 22.0, "PW6B95-D3(BJ)": 29.7, "PBE0-D3(BJ)": 32.1, "r²SCAN-D4": 34.4}, {"member": "Ti(N(CH3)2)2Cl2 + BH3 → TiH(N(CH3)2)Cl2 + BH2N(CH3)2", "ωB97M-V": -47.4, "PW6B95-D3(BJ)": -42.7, "PBE0-D3(BJ)": -40.8, "r²SCAN-D4": -33.5}, {"member": "Ti(N(CH3)2)2Cl2 + CH3OH → Ti(N(CH3)2)(CH3O)Cl2 + HN(CH3)2", "note": "Its own record has doubts.", "ωB97M-V": -56.4, "PW6B95-D3(BJ)": -55.9, "PBE0-D3(BJ)": -53.5, "r²SCAN-D4": -57.4}, {"member": "Ti(N(CH3)2)2Cl2 + HCOOH → Ti(N(CH3)2)(HCOO)Cl2 + HN(CH3)2", "ωB97M-V": -38.9, "PW6B95-D3(BJ)": -38.2, "PBE0-D3(BJ)": -32.7, "r²SCAN-D4": -41.3}, {"member": "Ti(N(CH3)2)2Cl2 + HCl → Ti(N(CH3)2)Cl3 + HN(CH3)2", "note": "Its own record has doubts.", "ωB97M-V": -47.5, "PW6B95-D3(BJ)": -51.2, "PBE0-D3(BJ)": -49.7, "r²SCAN-D4": -51.2}, {"member": "Ti(N(CH3)2)2Cl2 + HI → Ti(N(CH3)2)Cl2I + HN(CH3)2", "note": "Its own record has doubts.", "ωB97M-V": -35.6, "PW6B95-D3(BJ)": -44.2, "PBE0-D3(BJ)": -43.6, "r²SCAN-D4": -40.7}, {"member": "Ti(N(CH3)2)2Cl2 + N2H4 → Ti(N(CH3)2)(NH2NH)Cl2 + HN(CH3)2", "ωB97M-V": -24.7, "PW6B95-D3(BJ)": -25.1, "PBE0-D3(BJ)": -22.8, "r²SCAN-D4": -23.5}, {"member": "Ti(N(CH3)2)2Cl2 + Si2H6 → Ti(N(CH3)2)(SiH3)Cl2 + SiH3N(CH3)2", "ωB97M-V": 57.0, "PW6B95-D3(BJ)": 66.2, "PBE0-D3(BJ)": 70.8, "r²SCAN-D4": 79.3}, {"member": "Ti(N(CH3)2)2Cl2 + Si2H6 → TiH(N(CH3)2)Cl2 + CH3N(CH3)SiH2SiH3", "ωB97M-V": 79.3, "PW6B95-D3(BJ)": 89.5, "PBE0-D3(BJ)": 90.8, "r²SCAN-D4": 99.1}, {"member": "Ti(N(CH3)2)2Cl2 + SiH2Cl2 → Ti(N(CH3)2)Cl3 + SiH2ClN(CH3)2", "note": "Its own record has doubts.", "ωB97M-V": -27.7, "PW6B95-D3(BJ)": -28.7, "PBE0-D3(BJ)": -27.5, "r²SCAN-D4": -28.4}, {"member": "Ti(N(CH3)2)2Cl2 + SiH4 → Ti(N(CH3)2)(SiH3)Cl2 + HN(CH3)2", "ωB97M-V": 110.3, "PW6B95-D3(BJ)": 111.0, "PBE0-D3(BJ)": 106.6, "r²SCAN-D4": 122.5}, {"member": "Ti(N(CH3)2)2Cl2 + Zn(C2H5)2 → Ti(N(CH3)2)(C2H5)Cl2 + Zn(N(CH3)2)(C2H5)", "ωB97M-V": 79.9, "PW6B95-D3(BJ)": 84.7, "PBE0-D3(BJ)": 84.1, "r²SCAN-D4": 86.0}], "agreement": {"margin": 4.0, "all methods": {"on_each_member's_sign": {"agree": 13, "disagree": 0, "too_close_to_tell": 1}, "on_each_pair's_order": {"agree": 83, "disagree": 2, "too_close_to_tell": 6}}, "PW6B95-D3(BJ) against ωB97M-V": {"on_each_member's_sign": {"agree": 13, "disagree": 0, "too_close_to_tell": 1}, "on_each_pair's_order": {"agree": 85, "disagree": 0, "too_close_to_tell": 6}, "mean_difference": 1.95, "mean_absolute_difference_as_percent_of_the_mean_size": 9.1, "mean_absolute_difference_in_changes_between_members_as_percent_of_their_mean_size": 9.5}, "PBE0-D3(BJ) against ωB97M-V": {"on_each_member's_sign": {"agree": 13, "disagree": 0, "too_close_to_tell": 1}, "on_each_pair's_order": {"agree": 84, "disagree": 0, "too_close_to_tell": 7}, "mean_difference": 3.59, "mean_absolute_difference_as_percent_of_the_mean_size": 12.1, "mean_absolute_difference_in_changes_between_members_as_percent_of_their_mean_size": 11.3}, "r²SCAN-D4 against ωB97M-V": {"on_each_member's_sign": {"agree": 13, "disagree": 0, "too_close_to_tell": 1}, "on_each_pair's_order": {"agree": 84, "disagree": 2, "too_close_to_tell": 5}, "mean_difference": 5.85, "mean_absolute_difference_as_percent_of_the_mean_size": 17.0, "mean_absolute_difference_in_changes_between_members_as_percent_of_their_mean_size": 16.4}}}, {"quantity": "the enthalpy of the fastest path's highest saddle over the free reactants at 298 K, in kJ/mol", "methods_and_checks": ["Single points in def2-TZVPD in PySCF, on ωB97X-D3(BJ) structures (or in a few cases ωB97X-V's) that the learned potential OrbMol-v2 proposed, with harmonic thermal terms. Each is one reaction of free molecules in the gas, which was listed by rule, and the pair may react faster in another way. Against measurements on small molecules, ωB97M-V missed three of our five marks. Its reaction enthalpies are off by 7 kJ/mol on average (8%) in 27 cases with no transition metal, which passed, and by 20 (24%) in 14 with one, which missed. Its 16 rates of abstraction are off threefold on average, which passed. Its 12 other rates are off twentyfold, and their changes between like cases by 106%, which missed. The worst are its only two of transition metals: Ti(NMe2)4 with NH3 is ten million times too slow, for no known reason, and Fe(CO)4 with H2, which changes spin, 20,000 times too fast. Its 20 activation energies are off by 7 kJ/mol (42%), which missed. In that order CCSD(T), which lacks that Ti case, is off by 6%, 16%, elevenfold, eightfold and 21%. Four more cases have no calculated rate. Nearly all the rates are of silanes and germanes, and none is of Mo, W, Ru, Rh or Ir, nor of an exchange between centres, a silylation, an addition to an oxo or a transfer of O."], "members": [{"member": "Ti(N(CH3)2)2Cl2 + Al(CH3)3 → Ti(N(CH3)2)(CH3)Cl2 + Al(N(CH3)2)(CH3)2", "note": "Its own record has doubts.", "ωB97M-V": -3.1, "PW6B95-D3(BJ)": -4.0, "PBE0-D3(BJ)": 3.9, "r²SCAN-D4": 7.9}, {"member": "Ti(N(CH3)2)2Cl2 + CH3OH → Ti(N(CH3)2)(CH3O)Cl2 + HN(CH3)2", "note": "Its own record has doubts.", "ωB97M-V": -6.6, "PW6B95-D3(BJ)": -2.8, "PBE0-D3(BJ)": -9.0, "r²SCAN-D4": -14.6}, {"member": "Ti(N(CH3)2)2Cl2 + HCl → Ti(N(CH3)2)Cl3 + HN(CH3)2", "note": "Its own record has doubts.", "ωB97M-V": -11.0, "PW6B95-D3(BJ)": -10.2, "PBE0-D3(BJ)": -23.7, "r²SCAN-D4": -28.6}, {"member": "Ti(N(CH3)2)2Cl2 + HI → Ti(N(CH3)2)Cl2I + HN(CH3)2", "note": "Its own record has doubts.", "ωB97M-V": -10.5, "PW6B95-D3(BJ)": -12.5, "PBE0-D3(BJ)": -26.4, "r²SCAN-D4": -28.1}, {"member": "Ti(N(CH3)2)2Cl2 + N2H4 → Ti(N(CH3)2)(NH2NH)Cl2 + HN(CH3)2", "ωB97M-V": 19.6, "PW6B95-D3(BJ)": 19.7, "PBE0-D3(BJ)": 15.2, "r²SCAN-D4": 12.0}, {"member": "Ti(N(CH3)2)2Cl2 + Si2H6 → Ti(N(CH3)2)(SiH3)Cl2 + SiH3N(CH3)2", "ωB97M-V": 100.1, "PW6B95-D3(BJ)": 82.1, "PBE0-D3(BJ)": 92.0, "r²SCAN-D4": 103.2}, {"member": "Ti(N(CH3)2)2Cl2 + Si2H6 → TiH(N(CH3)2)Cl2 + CH3N(CH3)SiH2SiH3", "ωB97M-V": 49.1, "PW6B95-D3(BJ)": 39.0, "PBE0-D3(BJ)": 40.7, "r²SCAN-D4": 48.9}, {"member": "Ti(N(CH3)2)2Cl2 + SiH2Cl2 → Ti(N(CH3)2)Cl3 + SiH2ClN(CH3)2", "note": "Its own record has doubts.", "ωB97M-V": 12.5, "PW6B95-D3(BJ)": 7.9, "PBE0-D3(BJ)": 11.3, "r²SCAN-D4": 20.0}, {"member": "Ti(N(CH3)2)2Cl2 + SiH4 → Ti(N(CH3)2)(SiH3)Cl2 + HN(CH3)2", "ωB97M-V": 149.9, "PW6B95-D3(BJ)": 137.6, "PBE0-D3(BJ)": 123.3, "r²SCAN-D4": 129.1}], "agreement": {"margin": 4.0, "all methods": {"on_each_member's_sign": {"agree": 7, "disagree": 0, "too_close_to_tell": 2}, "on_each_pair's_order": {"agree": 32, "disagree": 1, "too_close_to_tell": 3}}, "PW6B95-D3(BJ) against ωB97M-V": {"on_each_member's_sign": {"agree": 7, "disagree": 0, "too_close_to_tell": 2}, "on_each_pair's_order": {"agree": 33, "disagree": 0, "too_close_to_tell": 3}, "mean_difference": -4.8, "mean_absolute_difference_as_percent_of_the_mean_size": 14.5, "mean_absolute_difference_in_changes_between_members_as_percent_of_their_mean_size": 13.6}, "PBE0-D3(BJ) against ωB97M-V": {"on_each_member's_sign": {"agree": 8, "disagree": 0, "too_close_to_tell": 1}, "on_each_pair's_order": {"agree": 32, "disagree": 0, "too_close_to_tell": 4}, "mean_difference": -8.08, "mean_absolute_difference_as_percent_of_the_mean_size": 23.9, "mean_absolute_difference_in_changes_between_members_as_percent_of_their_mean_size": 18.3}, "r²SCAN-D4 against ωB97M-V": {"on_each_member's_sign": {"agree": 8, "disagree": 0, "too_close_to_tell": 1}, "on_each_pair's_order": {"agree": 32, "disagree": 1, "too_close_to_tell": 3}, "mean_difference": -5.58, "mean_absolute_difference_as_percent_of_the_mean_size": 25.8, "mean_absolute_difference_in_changes_between_members_as_percent_of_their_mean_size": 22.7}}}]}